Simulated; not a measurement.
{"series": "Single impacts of Ar at 25 eV on Ge(100), along the normal, aimed at point 1 of an evenly scattered sequence", "what_changes": "the surface's ending or coverage, and with it the atoms at the aim", "about": "These values are gathered from the members' own records, and the series may have further members that aren't given here. A pair of members is compared in the methods that have both. The methods disagree on it if two put it in opposite orders, each by more than any stated margin, and it's otherwise too close to tell if one is within that margin. Signs are counted likewise. A percentage is null where the mean size is within the margin. Agreement between methods doesn't show that they're right.", "quantities": [{"quantity": "the share of its energy that the projectile takes away, in %", "methods_and_checks": ["Each value is from one trajectory of a neutral atom into a slab at rest, by Born–Oppenheimer dynamics in VASP in the functional that is named. It hasn't been checked against measurements. The periodic cells are small, which can change what leaves and the damage. Such cells were tested against much larger ones with Ar, on a learned potential. Where either cell lost an atom off its top, both lost as many in about 70%. The counts of broken bonds differed by 28% of their mean. Bonds are judged by distance."], "members": [{"member": "Ge(100)-(2×1), with one Cl on each dimer atom", "note": "In r²SCAN: The Ar is reflected, and keeps 2.16 eV (8.6% of its energy). Nothing else leaves within 534 fs. Once relaxed, atoms of the slab that have moved by over 1 Å: 2 Cl (the deepest began 2.0 Å above the host's top). The furthest move is 9.16 Å. Bonds between its remaining atoms that are broken: 1 Ge–Ge and 1 Ge–Cl. New ones: 2 Ge–Cl (2.32 to 2.38 Å).", "r²SCAN": 8.6}, {"member": "bare Ge(100), with buckled dimers (p(2×2))", "note": "In r²SCAN: The Ar is reflected, and keeps 2.50 eV (10.0% of its energy). Nothing else leaves within 544 fs. Once relaxed, atoms of the slab that have moved by over 1 Å: 5 Ge (the deepest began 1.6 Å beneath the host's top). The furthest move is 3.51 Å. Bonds between its remaining atoms that are broken: 6 Ge–Ge. New ones: 10 Ge–Ge (2.35 to 2.89 Å). Its own record lists a doubt.", "r²SCAN": 10.0}]}, {"quantity": "the projectile's greatest depth beneath the top layer of Ge atoms, in Å", "methods_and_checks": ["Each value is from one trajectory of a neutral atom into a slab at rest, by Born–Oppenheimer dynamics in VASP in the functional that is named. It hasn't been checked against measurements. That layer's height is the one above which the slab at rest has about one such atom per 30 Å²."], "members": [{"member": "Ge(100)-(2×1), with one Cl on each dimer atom", "note": "Its highest Ge, which is bonded to 3 Ge and 1 Cl, lies 0.0 Å above that layer, and its highest atom of any kind 2.0 Å.", "r²SCAN": -1.05}, {"member": "bare Ge(100), with buckled dimers (p(2×2))", "note": "Its highest Ge, which is bonded to 3 Ge, lies 0.8 Å above that layer, and its highest atom of any kind 0.8 Å. Its own record lists a doubt."}]}, {"quantity": "the greatest kinetic energy of any of the slab's atoms, in eV", "methods_and_checks": ["Each value is from one trajectory of a neutral atom into a slab at rest, by Born–Oppenheimer dynamics in VASP in the functional that is named. It hasn't been checked against measurements."], "members": [{"member": "Ge(100)-(2×1), with one Cl on each dimer atom", "r²SCAN": 13.51}, {"member": "bare Ge(100), with buckled dimers (p(2×2))", "note": "Its own record lists a doubt.", "r²SCAN": 6.21}]}, {"quantity": "the potential energy at the step with the greatest force on the projectile, in eV", "methods_and_checks": ["Single points in VASP on structures from one r²SCAN trajectory for each member, counted from the slab at rest and the projectile far away. All the methods share those structures, and what an impact leaves is partly chance, so their agreement doesn't make a jump between members a trend. No such energy has been checked against a measurement."], "members": [{"member": "Ge(100)-(2×1), with one Cl on each dimer atom", "r²SCAN": 10.24, "r²SCAN+rVV10": 10.12, "PBEsol": 9.5, "RPBE": 10.36}, {"member": "bare Ge(100), with buckled dimers (p(2×2))", "note": "Its own record lists a doubt.", "r²SCAN": 11.21, "r²SCAN+rVV10": 11.0, "PBEsol": 10.38, "RPBE": 11.7}], "agreement": {"margin": 0.2, "all methods": {"on_each_member's_sign": {"agree": 2, "disagree": 0}, "on_each_pair's_order": {"agree": 1, "disagree": 0}}, "r²SCAN+rVV10 against r²SCAN": {"on_each_member's_sign": {"agree": 2, "disagree": 0}, "on_each_pair's_order": {"agree": 1, "disagree": 0}, "mean_difference": -0.165, "mean_absolute_difference_as_percent_of_the_mean_size": 1.5, "mean_absolute_difference_in_changes_between_members_as_percent_of_their_mean_size": 9.3}, "PBEsol against r²SCAN": {"on_each_member's_sign": {"agree": 2, "disagree": 0}, "on_each_pair's_order": {"agree": 1, "disagree": 0}, "mean_difference": -0.785, "mean_absolute_difference_as_percent_of_the_mean_size": 7.3, "mean_absolute_difference_in_changes_between_members_as_percent_of_their_mean_size": 9.3}, "RPBE against r²SCAN": {"on_each_member's_sign": {"agree": 2, "disagree": 0}, "on_each_pair's_order": {"agree": 1, "disagree": 0}, "mean_difference": 0.305, "mean_absolute_difference_as_percent_of_the_mean_size": 2.8, "mean_absolute_difference_in_changes_between_members_as_percent_of_their_mean_size": 38.1}}}, {"quantity": "the lasting energy of the relaxed slab and of all that left it, in eV", "methods_and_checks": ["Single points in VASP on structures from one r²SCAN trajectory for each member, counted from the slab at rest and the projectile far away. All the methods share those structures, and what an impact leaves is partly chance, so their agreement doesn't make a jump between members a trend. No such energy has been checked against a measurement. The periodic cells are small, which can change what leaves and the damage. Such cells were tested against much larger ones with Ar, on a learned potential. Where either cell lost an atom off its top, both lost as many in about 70%. The counts of broken bonds differed by 28% of their mean. Bonds are judged by distance."], "members": [{"member": "Ge(100)-(2×1), with one Cl on each dimer atom", "note": "One k-point couples the damage to its periodic images, so each method's value includes +0.20 eV, by which a shifted 2×2 mesh changes r²SCAN's on the same structures.", "r²SCAN": 1.73, "r²SCAN+rVV10": 1.64, "PBEsol": 1.48, "RPBE": 1.92}, {"member": "bare Ge(100), with buckled dimers (p(2×2))", "note": "One k-point couples the damage to its periodic images, so each method's value includes +1.15 eV, by which a shifted 2×2 mesh changes r²SCAN's on the same structures. Its own record lists a doubt.", "r²SCAN": 4.53, "r²SCAN+rVV10": 4.62, "PBEsol": 3.93, "RPBE": 3.37}], "agreement": {"margin": 0.3, "all methods": {"on_each_member's_sign": {"agree": 2, "disagree": 0}, "on_each_pair's_order": {"agree": 1, "disagree": 0}}, "r²SCAN+rVV10 against r²SCAN": {"on_each_member's_sign": {"agree": 2, "disagree": 0}, "on_each_pair's_order": {"agree": 1, "disagree": 0}, "mean_difference": 0.0, "mean_absolute_difference_as_percent_of_the_mean_size": 2.9, "mean_absolute_difference_in_changes_between_members_as_percent_of_their_mean_size": 6.4}, "PBEsol against r²SCAN": {"on_each_member's_sign": {"agree": 2, "disagree": 0}, "on_each_pair's_order": {"agree": 1, "disagree": 0}, "mean_difference": -0.425, "mean_absolute_difference_as_percent_of_the_mean_size": 13.6, "mean_absolute_difference_in_changes_between_members_as_percent_of_their_mean_size": 12.5}, "RPBE against r²SCAN": {"on_each_member's_sign": {"agree": 2, "disagree": 0}, "on_each_pair's_order": {"agree": 1, "disagree": 0}, "mean_difference": -0.485, "mean_absolute_difference_as_percent_of_the_mean_size": 21.6, "mean_absolute_difference_in_changes_between_members_as_percent_of_their_mean_size": 48.2}}}]}